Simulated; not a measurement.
{"material": "Fm-3m Pt(100) on C2/m Ga₄GeO₈(20-1)", "family": "metals on semiconductors and insulators", "design": {"substrate": "Ga4GeO8", "film": "Pt", "fit": 1}, "method": "One abrupt interface between two stoichiometric slabs in vacuum, at 0 K, with the film strained to the substrate. Indices are on the axes of each space group's standard setting. Each crystal was relaxed beforehand in r²SCAN+rVV10 in VASP. The learned potential PET-MAD ranked its faces and endings, and with D3 chose the arrangement, and but for magnetic metals and some other magnets set the film's thinning and inner displacements and each slab's far face, which DFT holds as they are. r²SCAN+rVV10 in our DFT code (PAW, 480 eV, dipole correction) relaxed up to 6 Å on each side of the interface, and the same atoms of each slab alone, for up to three pairs of endings. The values are those of the pair with the highest work of separation less the cost of its two cuts, which is the potential's less what the bare slabs gain in DFT. Band edges are those of the unstrained bulk crystals in HSE06, plus any spin–orbit shift from r²SCAN in VASP, lined up by the atoms' potentials in each slab's middle, and followed to the interface along any field there.", "check_against_measurements": {"summary": "The barriers were compared with published measurements on 249 pairs, whatever face was measured and with a pair's two barriers related by its measured gap, and were 0.45 eV off for electrons and 0.53 for holes (root mean square), with the largest misses on wide gaps. Their differences between two substrates under one metal beat predicting none, though for electrons only narrowly without the gaps of over 5 eV, but those between two metals on one substrate didn't: they were 0.44 eV off against 0.38, though 70% of those measured at 0.2 eV or more had the right sign. The works were compared with those of 62 pairs, mostly from liquid drops on ceramics or glass and then raised by 28% (the median by which the solid metals' calculated surface energies exceed their liquids' measured surface tensions), and were 0.76 J/m² too high on average, most of all on nitrides, SiC and diamond, and their differences were worse than predicting none (1.04 against 0.54 J/m²). The dipole is unchecked. Where two metals' barriers were calculated to differ by 0.65 eV or more, the measured difference was typically a third of that, so a ranking of metals is the calculation's, and may not hold in real contacts. The 25 electron barriers that were calculated at 0.6 eV or less, with 1.5 eV or more for holes, were 0.5 eV too low on average. About a fifth of the library was added after this comparison: most of its magnets, ordered alloys and semimetals, every crystal of over 24 atoms, and those with Pr, Nd or a noble gas. Eleven electron barriers with those metals, seven of them Cr's, were then 0.77 eV off, or 0.43 without Cr on BN, which was 2.2 eV too low. Three more were stopped unfinished.", "properties": {"electron barrier": {"bar": "missed, with an error in a change of substrate of 0.63 eV, against a bar of 0.40 and 1.31 for predicting no change", "least_change_taken_as_resolved": "0.65 eV"}, "hole barrier": {"bar": "missed, with an error in a change of substrate of 0.80 eV, against a bar of 0.40 and 1.71 for predicting no change", "least_change_taken_as_resolved": "0.8 eV"}}, "failed": {"a barrier's change between two metals on one substrate": "an error of 0.44 eV, against a bar of 0.40 and 0.38 for predicting no change", "work of separation": "an error in a change of 1.04 J/m², against a bar of 0.45 and 0.54 for predicting no change"}}, "known_limit": "Against measurements of liquid metals on crystals with a gap, this method's works of separation did worse than predicting no change. They are those of ideal, clean faces, and can be many times the measured ones, above all on diamond, SiC and nitrides. Our DFT code often warns that a k-mesh, which is shifted off Γ, lacks the crystal's symmetry. For 107 bulk crystals with that warning, the HSE06 gaps were within 0.1 eV of VASP's. Its effect on the slabs is untested.", "warnings": ["Nothing tests how far the two crystals would react in time, or whether this interface could be grown. Other faces, endings or oxygen contents can give very different values."], "caution": "Some of these results are doubtful; see the notes after them.", "substrate": {"formula": "Ga4GeO8", "space_group": "C2/m", "lattice_lengths_A": [12.183, 3.007, 9.402], "face": "(20-1)", "cells_in_the_ending": 1, "outer_planes_before_relaxing": "O, Ga at 1.0 Å, GaO₂ at 2.2 Å, O at 2.6 Å", "on_the_relaxed_bare_face": "each element's outermost atom lies at a depth of 0.0 Å for O, 0.9 Å for Ga and 3.1 Å for Ge", "hse06_gap_eV": 4.25, "r2scan_rvv10_gap_without_spin_orbit_coupling_eV": 3.02, "spin_orbit_coupling_included": true, "bare_ionisation_energy_eV": 10.05, "bare_electron_affinity_eV": 5.8}, "film": {"formula": "Pt", "space_group": "Fm-3m", "lattice_lengths_A": [3.935, 3.935, 3.935], "face": "(100)", "cells_in_the_ending": 1, "outer_planes_before_relaxing": "Pt, Pt at 2.0 Å", "note": "The lattice lengths are the unstrained crystal's, and the bare levels the strained film's.", "bare_work_function_eV": 5.81}, "fit": "12 cells of Pt(100) on 4 of Ga₄GeO₈(20-1), with [02-1] along [1-32], in 92.8 Å² and 228 atoms; the film is strained by +3.7% and −3.7% in the plane and −0.1% along its normal", "values": {"electron_barrier_eV": -0.1, "hole_barrier_eV": 4.35, "work_of_separation_J_per_m2": 0.64, "shortest_distance_across_A": 2.16, "interface_dipole_eV": 0.1}, "standard_errors": {"electron_barrier_eV": 0.2, "hole_barrier_eV": 0.2, "interface_dipole_eV": 0.2}, "definitions": {"electron_barrier_eV": "The substrate's conduction edge less the Fermi level.", "hole_barrier_eV": "The Fermi level less the substrate's valence edge.", "work_of_separation_J_per_m2": "The energy to part the interface into two relaxed slabs, with the film still strained.", "shortest_distance_across_A": "The shortest distance between an atom of the substrate and one of the film.", "interface_dipole_eV": "How far joining raises the film's levels against the substrate's, from where a common vacuum level puts them.", "standard_errors": "Rough allowances for tied endings, a field in a slab, charge in r²SCAN's bands or a semimetal's gap on the k-mesh. They aren't statistical, and leave out the method's own error."}, "search": ["the learned potential PET-MAD, with D3's dispersion, relaxed 32 placings, and has a work of separation of 0.75 J/m² for this one", "Ga₄GeO₈ ends, before relaxing and in one cell of its face, in O, Ga at 1.0 Å, GaO₂ at 2.2 Å, O at 2.6 Å"], "other_endings": [], "bonding": "shortest distance across 2.16 Å (Pt–O, the film's atom first); contacts within 1.17 times their covalent radii and 0.7 Å of both atoms' shortest: Pt–O 4.3 per nm² at 2.16–2.22 Å", "structure": {"cell_A": [[-4.511, 7.718, 0.0], [-7.518, -7.718, 0.0], [0.0, 0.0, 44.8]], "symbols": "O Ga O O Ga O Ge O Ga O O Ga O O Ga O O Ga O Ge O Ga O O Ga O O Ga O O Ga O Ge O Ga O O Ga O O Ga O O Ga O Ge O Ga O O Ga O O Ga O O Ga O Ge O Ga O O Ga O O Ga O O Ga O Ge O Ga O O Ga O O Ga O O Ga O Ge O Ga O O Ga O O Ga O O Ga O Ge O Ga O O Ga O O Ga O O Ga O Ge O Ga O O Ga O O Ga O O Ga O Ge O Ga O O Ga O O Ga O O Ga O Ge O Ga O O Ga O O Ga O O Ga O Ge O Ga O O Ga O Pt Pt Pt Pt Pt Pt Pt Pt Pt Pt Pt Pt Pt Pt Pt Pt Pt Pt Pt Pt Pt Pt Pt Pt Pt Pt Pt Pt Pt Pt Pt Pt Pt Pt Pt Pt Pt Pt Pt Pt Pt Pt Pt Pt Pt Pt Pt Pt Pt Pt Pt Pt Pt Pt Pt Pt Pt Pt Pt Pt Pt Pt Pt Pt Pt Pt Pt Pt Pt Pt Pt Pt", "substrate_atoms": 156, "positions_from_the_learned_potential_A": [[-9.02, 1.1, 7.26], [-7.52, 0.91, 8.14], [-4.51, -0.62, 9.29], [-7.52, 2.36, 9.5], [-4.51, -4.06, 9.72], [-3.01, -2.87, 9.62], [-3.01, -1.13, 10.35], [-9.02, 0.54, 11.18], [-7.52, 1.66, 11.44], [-4.51, -4.61, 11.58], [-4.51, -1.68, 11.52], [-4.51, -3.09, 12.69], [-7.52, 1.54, 13.38], [-7.52, 4.57, 13.71], [-9.02, 1.45, 14.41], [-3.01, -0.1, 15.42], [-9.02, 2.94, 15.54], [-7.52, 4.31, 15.64], [-4.51, -2.26, 15.96], [-4.51, -0.54, 16.58], [-7.52, 1.19, 17.2], [-9.02, 2.34, 17.52], [-7.52, 3.71, 17.62], [-3.01, -0.98, 17.75], [-3.01, -2.52, 18.76], [-9.02, 2.07, 19.45], [-4.51, -2.61, 19.78], [-7.52, 1.99, 20.44], [-7.52, 0.56, 21.63], [-7.51, 3.5, 21.6], [-4.51, -2.78, 21.69], [-3.01, -1.67, 22.05], [-9.02, 0.04, 22.76], [-9.02, 1.75, 23.52], [-7.52, 2.93, 23.46], [-4.51, -3.5, 23.7], [-4.51, -0.49, 23.91], [-4.5, -2.05, 24.95], [-2.98, -2.27, 25.88], [-6.01, 1.1, 7.26], [-4.51, 0.91, 8.14], [-1.51, -0.62, 9.29], [-4.51, 2.36, 9.5], [-6.02, 3.65, 9.72], [-4.51, 4.85, 9.62], [-4.51, 6.59, 10.35], [-6.02, 0.54, 11.18], [-4.51, 1.66, 11.44], [-6.01, 3.11, 11.58], [-6.02, 6.04, 11.52], [-6.01, 4.63, 12.69], [-4.51, 1.54, 13.38], [-4.51, 4.57, 13.71], [-6.01, 1.45, 14.41], [-4.51, 7.62, 15.42], [-6.01, 2.94, 15.54], [-4.51, 4.31, 15.64], [-6.01, 5.46, 15.96], [-1.5, -0.54, 16.58], [-4.51, 1.19, 17.2], [-6.01, 2.34, 17.52], [-4.51, 3.71, 17.62], [-4.51, 6.74, 17.75], [-4.51, 5.2, 18.76], [-6.01, 2.07, 19.45], [-6.01, 5.11, 19.78], [-4.51, 1.99, 20.45], [-4.51, 0.56, 21.65], [-4.5, 3.5, 21.61], [-6.01, 4.93, 21.68], [-4.51, 6.04, 22.06], [-6.01, 0.03, 22.78], [-6.01, 1.75, 23.53], [-4.51, 2.94, 23.47], [-6.0, 4.23, 23.71], [-1.52, -0.45, 23.88], [-6.01, 5.71, 24.9], [-4.52, 5.71, 25.89], [-3.01, 1.1, 7.26], [-1.5, 0.91, 8.14], [-10.53, -0.62, 9.29], [-1.5, 2.36, 9.5], [-3.01, 3.65, 9.72], [-9.02, -2.87, 9.62], [-9.02, -1.13, 10.35], [-3.01, 0.54, 11.18], [-1.51, 1.66, 11.44], [-3.01, 3.11, 11.58], [-10.53, -1.68, 11.52], [-3.01, 4.63, 12.69], [-1.5, 1.54, 13.38], [-9.02, -3.14, 13.71], [-3.01, 1.45, 14.41], [-9.02, -0.1, 15.42], [-3.01, 2.94, 15.54], [-9.02, -3.41, 15.64], [-10.52, -2.26, 15.96], [-10.52, -0.54, 16.58], [-1.5, 1.19, 17.2], [-3.01, 2.34, 17.52], [-9.02, -4.01, 17.62], [-9.02, -0.98, 17.75], [-9.02, -2.52, 18.76], [-3.01, 2.07, 19.45], [-3.01, 5.11, 19.78], [-1.5, 1.99, 20.45], [-1.51, 0.57, 21.63], [-9.04, -4.22, 21.61], [-3.01, 4.93, 21.68], [-9.02, -1.67, 22.06], [-3.01, 0.03, 22.78], [-3.01, 1.75, 23.54], [-9.03, -4.79, 23.47], [-3.01, 4.24, 23.77], [-10.52, -0.44, 23.86], [-10.53, -1.96, 24.94], [-9.0, -2.02, 25.87], [-7.52, -6.62, 7.26], [-10.52, 0.91, 8.14], [-7.52, -0.62, 9.29], [-6.01, -5.35, 9.5], [-7.52, -4.06, 9.72], [-6.02, -2.87, 9.62], [-6.02, -1.13, 10.35], [-7.52, -7.18, 11.18], [-6.02, -6.05, 11.44], [-7.52, -4.61, 11.58], [-7.52, -1.68, 11.52], [-7.52, -3.09, 12.69], [-10.52, 1.54, 13.38], [-6.01, -3.14, 13.71], [-7.52, -6.27, 14.41], [-6.01, -0.1, 15.42], [-7.52, -4.78, 15.54], [-6.01, -3.41, 15.64], [-7.52, -2.26, 15.96], [-7.52, -0.54, 16.58], [-10.52, 1.19, 17.2], [-7.52, -5.38, 17.52], [-6.01, -4.01, 17.62], [-6.01, -0.98, 17.75], [-6.01, -2.52, 18.76], [-7.52, -5.65, 19.45], [-7.52, -2.61, 19.78], [-6.01, -5.73, 20.44], [-10.53, 0.56, 21.62], [-6.02, -4.22, 21.59], [-7.52, -2.79, 21.68], [-6.02, -1.68, 22.06], [-7.52, -7.68, 22.76], [-7.52, -5.97, 23.52], [-6.01, -4.79, 23.44], [-7.54, -3.49, 23.7], [-7.5, -0.45, 23.87], [-7.52, -2.01, 24.87], [-6.04, -2.29, 25.84], [-10.54, -1.18, 37.54], [-8.54, -1.18, 35.63], [-10.54, -1.18, 33.67], [-8.53, -1.19, 31.69], [-10.58, -1.2, 29.76], [-8.74, -0.95, 27.75], [-0.65, 0.75, 37.54], [-10.67, 0.75, 35.63], [-0.64, 0.75, 33.67], [-10.67, 0.76, 31.7], [-0.65, 0.72, 29.75], [-10.75, 0.85, 27.8], [-2.78, 2.68, 37.54], [-8.29, -5.04, 35.63], [-2.77, 2.68, 33.67], [-8.27, -5.05, 31.72], [-2.76, 2.68, 29.83], [-8.28, -5.07, 27.82], [-4.91, 4.61, 37.54], [-2.9, 4.61, 35.63], [-4.9, 4.61, 33.67], [-2.91, 4.61, 31.72], [-4.91, 4.62, 29.72], [-2.85, 4.45, 27.89], [-2.53, -1.18, 37.54], [-5.03, 6.54, 35.63], [-2.52, -1.18, 33.67], [-5.03, 6.53, 31.71], [-2.53, -1.2, 29.73], [-5.13, 6.7, 27.78], [-4.66, 0.75, 37.54], [-2.65, 0.75, 35.63], [-4.65, 0.75, 33.67], [-2.64, 0.75, 31.72], [-4.69, 0.75, 29.82], [-2.7, 0.83, 27.85], [-6.79, 2.68, 37.54], [-4.78, 2.68, 35.63], [-6.78, 2.68, 33.67], [-4.8, 2.68, 31.73], [-6.8, 2.72, 29.75], [-4.75, 2.6, 27.84], [-4.41, -3.11, 37.54], [-6.91, 4.61, 35.63], [-4.4, -3.11, 33.67], [-6.92, 4.61, 31.71], [-4.38, -3.1, 29.75], [-6.83, 4.45, 27.77], [-6.54, -1.18, 37.54], [-4.53, -1.18, 35.63], [-6.53, -1.18, 33.67], [-4.52, -1.18, 31.72], [-6.56, -1.21, 29.71], [-4.59, -1.04, 27.89], [-8.67, 0.75, 37.54], [-6.66, 0.75, 35.63], [-8.66, 0.75, 33.67], [-6.68, 0.76, 31.72], [-8.68, 0.7, 29.74], [-6.68, 0.77, 27.84], [-6.28, -5.04, 37.54], [-8.79, 2.68, 35.63], [-6.28, -5.04, 33.67], [-8.8, 2.68, 31.7], [-6.28, -4.98, 29.73], [-8.71, 2.57, 27.77], [-8.41, -3.11, 37.54], [-6.41, -3.11, 35.63], [-8.41, -3.11, 33.67], [-6.42, -3.1, 31.69], [-8.39, -3.09, 29.7], [-6.21, -3.34, 27.73]], "relaxed_positions_A": [[-9.02, 1.1, 7.26], [-7.52, 0.91, 8.14], [-4.51, -0.62, 9.29], [-7.52, 2.36, 9.5], [-4.51, -4.06, 9.72], [-3.01, -2.87, 9.62], [-3.01, -1.13, 10.35], [-9.02, 0.54, 11.18], [-7.52, 1.66, 11.44], [-4.51, -4.61, 11.58], [-4.51, -1.68, 11.52], [-4.51, -3.09, 12.69], [-7.52, 1.54, 13.38], [-7.52, 4.57, 13.71], [-9.02, 1.45, 14.41], [-3.01, -0.1, 15.42], [-9.02, 2.94, 15.54], [-7.52, 4.31, 15.64], [-4.51, -2.26, 15.96], [-4.51, -0.54, 16.58], [-7.52, 1.19, 17.2], [-9.02, 2.34, 17.52], [-7.52, 3.71, 17.62], [-3.01, -0.98, 17.75], [-3.01, -2.52, 18.76], [-9.02, 2.07, 19.45], [-4.51, -2.61, 19.78], [-7.52, 2.0, 20.47], [-7.51, 0.56, 21.61], [-7.51, 3.5, 21.61], [-4.51, -2.79, 21.72], [-3.0, -1.66, 22.01], [-9.02, 0.04, 22.75], [-9.02, 1.76, 23.49], [-7.52, 2.95, 23.5], [-4.51, -3.46, 23.68], [-4.51, -0.49, 23.88], [-4.5, -2.02, 24.99], [-2.97, -2.37, 25.84], [-6.01, 1.1, 7.26], [-4.51, 0.91, 8.14], [-1.51, -0.62, 9.29], [-4.51, 2.36, 9.5], [-6.02, 3.65, 9.72], [-4.51, 4.85, 9.62], [-4.51, 6.59, 10.35], [-6.02, 0.54, 11.18], [-4.51, 1.66, 11.44], [-6.01, 3.11, 11.58], [-6.02, 6.04, 11.52], [-6.01, 4.63, 12.69], [-4.51, 1.54, 13.38], [-4.51, 4.57, 13.71], [-6.01, 1.45, 14.41], [-4.51, 7.62, 15.42], [-6.01, 2.94, 15.54], [-4.51, 4.31, 15.64], [-6.01, 5.46, 15.96], [-1.5, -0.54, 16.58], [-4.51, 1.19, 17.2], [-6.01, 2.34, 17.52], [-4.51, 3.71, 17.62], [-4.51, 6.74, 17.75], [-4.51, 5.2, 18.76], [-6.01, 2.07, 19.45], [-6.01, 5.11, 19.78], [-4.51, 1.99, 20.47], [-4.51, 0.56, 21.63], [-4.5, 3.5, 21.61], [-6.01, 4.93, 21.71], [-4.51, 6.06, 22.01], [-6.01, 0.03, 22.78], [-6.01, 1.76, 23.51], [-4.51, 2.94, 23.51], [-5.99, 4.25, 23.68], [-1.51, -0.45, 23.85], [-6.01, 5.73, 24.9], [-4.53, 5.72, 25.88], [-3.01, 1.1, 7.26], [-1.5, 0.91, 8.14], [-10.53, -0.62, 9.29], [-1.5, 2.36, 9.5], [-3.01, 3.65, 9.72], [-9.02, -2.87, 9.62], [-9.02, -1.13, 10.35], [-3.01, 0.54, 11.18], [-1.51, 1.66, 11.44], [-3.01, 3.11, 11.58], [-10.53, -1.68, 11.52], [-3.01, 4.63, 12.69], [-1.5, 1.54, 13.38], [-9.02, -3.14, 13.71], [-3.01, 1.45, 14.41], [-9.02, -0.1, 15.42], [-3.01, 2.94, 15.54], [-9.02, -3.41, 15.64], [-10.52, -2.26, 15.96], [-10.52, -0.54, 16.58], [-1.5, 1.19, 17.2], [-3.01, 2.34, 17.52], [-9.02, -4.01, 17.62], [-9.02, -0.98, 17.75], [-9.02, -2.52, 18.76], [-3.01, 2.07, 19.45], [-3.01, 5.11, 19.78], [-1.5, 2.0, 20.47], [-1.5, 0.56, 21.61], [-9.04, -4.22, 21.61], [-3.01, 4.93, 21.71], [-9.02, -1.66, 22.01], [-3.01, 0.03, 22.78], [-3.01, 1.76, 23.51], [-9.03, -4.78, 23.51], [-3.01, 4.27, 23.75], [-10.52, -0.44, 23.84], [-10.53, -1.95, 24.94], [-9.0, -2.02, 25.86], [-7.52, -6.62, 7.26], [-10.52, 0.91, 8.14], [-7.52, -0.62, 9.29], [-6.01, -5.35, 9.5], [-7.52, -4.06, 9.72], [-6.02, -2.87, 9.62], [-6.02, -1.13, 10.35], [-7.52, -7.18, 11.18], [-6.02, -6.05, 11.44], [-7.52, -4.61, 11.58], [-7.52, -1.68, 11.52], [-7.52, -3.09, 12.69], [-10.52, 1.54, 13.38], [-6.01, -3.14, 13.71], [-7.52, -6.27, 14.41], [-6.01, -0.1, 15.42], [-7.52, -4.78, 15.54], [-6.01, -3.41, 15.64], [-7.52, -2.26, 15.96], [-7.52, -0.54, 16.58], [-10.52, 1.19, 17.2], [-7.52, -5.38, 17.52], [-6.01, -4.01, 17.62], [-6.01, -0.98, 17.75], [-6.01, -2.52, 18.76], [-7.52, -5.65, 19.45], [-7.52, -2.61, 19.78], [-6.01, -5.72, 20.46], [-10.53, 0.56, 21.6], [-6.02, -4.22, 21.6], [-7.52, -2.79, 21.7], [-6.02, -1.66, 22.01], [-7.52, -7.67, 22.76], [-7.52, -5.95, 23.5], [-6.01, -4.77, 23.5], [-7.54, -3.47, 23.67], [-7.51, -0.45, 23.85], [-7.52, -2.0, 24.88], [-6.05, -2.37, 25.8], [-10.56, -1.18, 37.5], [-8.55, -1.18, 35.58], [-10.55, -1.18, 33.63], [-8.54, -1.19, 31.67], [-10.59, -1.19, 29.72], [-8.73, -0.95, 27.74], [-0.66, 0.75, 37.5], [-10.68, 0.75, 35.58], [-0.65, 0.75, 33.63], [-10.67, 0.76, 31.67], [-0.65, 0.73, 29.73], [-10.75, 0.84, 27.77], [-2.79, 2.68, 37.5], [-8.3, -5.04, 35.58], [-2.78, 2.68, 33.63], [-8.28, -5.05, 31.69], [-2.75, 2.66, 29.79], [-8.29, -5.07, 27.76], [-4.92, 4.61, 37.5], [-2.91, 4.61, 35.58], [-4.91, 4.61, 33.63], [-2.91, 4.6, 31.68], [-4.91, 4.62, 29.7], [-2.84, 4.44, 27.87], [-2.54, -1.18, 37.5], [-5.04, 6.54, 35.58], [-2.53, -1.18, 33.63], [-5.03, 6.53, 31.68], [-2.53, -1.2, 29.71], [-5.13, 6.71, 27.76], [-4.67, 0.75, 37.5], [-2.66, 0.75, 35.58], [-4.66, 0.75, 33.63], [-2.65, 0.75, 31.68], [-4.69, 0.77, 29.79], [-2.7, 0.81, 27.8], [-6.8, 2.68, 37.5], [-4.79, 2.68, 35.58], [-6.79, 2.68, 33.63], [-4.8, 2.68, 31.69], [-6.79, 2.7, 29.73], [-4.75, 2.61, 27.77], [-4.42, -3.11, 37.5], [-6.92, 4.61, 35.58], [-4.41, -3.11, 33.63], [-6.92, 4.61, 31.68], [-4.38, -3.11, 29.72], [-6.84, 4.44, 27.76], [-6.55, -1.18, 37.5], [-4.54, -1.18, 35.58], [-6.54, -1.18, 33.63], [-4.54, -1.18, 31.68], [-6.57, -1.2, 29.69], [-4.6, -1.04, 27.88], [-8.68, 0.75, 37.5], [-6.67, 0.75, 35.58], [-8.67, 0.75, 33.63], [-6.68, 0.76, 31.68], [-8.68, 0.71, 29.73], [-6.67, 0.76, 27.79], [-6.3, -5.04, 37.5], [-8.8, 2.68, 35.58], [-6.29, -5.04, 33.63], [-8.8, 2.67, 31.67], [-6.29, -5.0, 29.72], [-8.72, 2.57, 27.75], [-8.43, -3.11, 37.5], [-6.42, -3.11, 35.58], [-8.42, -3.11, 33.63], [-6.42, -3.1, 31.67], [-8.38, -3.1, 29.69], [-6.23, -3.34, 27.72]], "largest_force_eV_per_A": 0.041}, "notes_on_the_results": {"warnings": ["The Fermi level has reached r²SCAN's own conduction band, whose carriers hold it back, so the barriers are less sure. The edges are read just behind the relaxed atoms.", "A negative barrier's size isn't reliable, since the edges were corrected after the charge had settled, and the k-mesh misses the band's extremum. It means that there is little or no barrier, and that the other is about the gap."]}, "run_times": ["structure search with the learned potential PET-MAD and D3 (228 atoms): 825 s on 16 vCPUs (AMD EPYC).", "r²SCAN+rVV10 potentials and edges of a bulk crystal in our DFT code (13 atoms): 10 s on 16 vCPUs (Intel Xeon).", "HSE06 band edges of a bulk crystal in our DFT code (13 atoms): 13 s on 16 vCPUs (Intel Xeon).", "r²SCAN+rVV10 relaxation of a slab in our DFT code, 3 runs (72 to 228 atoms): 75 to 1,028 s each on 16 vCPUs (AMD EPYC, Intel Xeon).", "r²SCAN+rVV10 single point of a slab in our DFT code (228 atoms): 441 s on 60 vCPUs (Intel Xeon).", "r²SCAN+rVV10 single point of a slab in our DFT code, 2 runs (72 to 156 atoms): 189 to 451 s each on 16 vCPUs (Intel Xeon)."]}